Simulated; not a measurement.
{"formula": "CaCdSiO4", "space_group": "Pnma", "property": "effective masses", "method": {"name": "r²SCAN without spin–orbit coupling or phonons, as the bare bands' conductivity masses, averaged over each edge's carriers at 300 K", "program": "The DFT code and BoltzTraP2 26.3.1", "known_error": "In our tests against HSE06 with spin–orbit coupling, r²SCAN's mean masses were 8% off for the electrons of 12 semiconductors and 13% off for the holes of nine, which were mostly too light."}, "notes": ["A carrier's mass is the harmonic mean over directions.", "The distance to the next band is the least at one k-point, among the states within 0.1 eV of the edge.", "The remaining notes are on the crystal's structure and ground state.", "The gap in r²SCAN is typically 20 to 30% too narrow, by our tests."], "values": {"electron_mass_mₑ": 0.45, "electron_masses_by_direction_mₑ": {"along c": 0.41, "along b": 0.43, "along a": 0.52}, "electron_density_of_states_mass_mₑ": 0.45, "effective_density_of_conduction_states_at_300_K_per_cm3": 7.5e+18, "conduction_bottom_at": "Γ", "distance_to_the_next_conduction_band_eV": 1.02, "hole_mass_mₑ": 2.5, "hole_masses_by_direction_mₑ": {"along b": 1.5, "along c": 3.2, "along a": 5.5}, "hole_density_of_states_mass_mₑ": 2.6, "effective_density_of_valence_states_at_300_K_per_cm3": 1.1e+20, "valence_top_at": "Γ", "distance_to_the_next_valence_band_eV": 0.0}, "structure": {"cell": {"a": 11.283, "b": 6.632, "c": 5.045}, "sites": [["Ca", "4c", 0.2208, 0.25, 0.4883], ["Cd", "4a", 0, 0, 0], ["Si", "4c", 0.4055, 0.25, 0.9248], ["O", "4c", 0.041, 0.25, 0.7036], ["O", "4c", 0.4066, 0.25, 0.2474], ["O", "8d", 0.1604, 0.5525, 0.2951]], "relaxed_in": "r²SCAN", "starting_structure": "a guess, made by putting other elements into another crystal's structure, and relaxing or resizing it with learned potentials"}, "ground_state": {"method": "r²SCAN", "program": "dft", "energy_above_hull_meV_per_atom": 0, "magnetic_order": "none"}, "run_times": {"this_property": ["r²SCAN single point with band energies, 6 runs (28 atoms, 24 k-points): from 10 s (bands at 27 k-points) to 50 s (bands at 320 k-points) on 16 vCPUs, summing to 2.6 min.", "BoltzTraP2, band interpolation and Boltzmann transport (28 atoms, 5 bands, 296 irreducible k-points): 6 s on 4 vCPUs (AMD EPYC).", "Together these used 42 vCPU-minutes."]}}